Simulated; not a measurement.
{"material": "F-43m AlAs(111)A on P-3m1 AgScSe₂(0001)", "family": "junctions of semiconductors and insulators", "design": {"substrate": "AgScSe2", "film": "AlAs", "fit": 1}, "method": "One abrupt interface between two stoichiometric slabs in vacuum, at 0 K, with the film strained to the substrate. Indices are on the axes of each space group's standard setting. Each crystal was relaxed beforehand in r²SCAN+rVV10 in VASP. The learned potential PET-MAD ranked its faces and endings, and with D3 chose the arrangement, and but for magnetic metals and some other magnets set the film's thinning and inner displacements and each slab's far face, which DFT holds as they are. r²SCAN+rVV10 in our DFT code (PAW, 480 eV, dipole correction) relaxed up to 6 Å on each side of the interface, and the same atoms of each slab alone, for up to three pairs of endings. The values are those of the pair with the highest work of separation less the cost of its two cuts, which is the potential's less what the bare slabs gain in DFT. Band edges are those of the unstrained bulk crystals in HSE06, plus any spin–orbit shift from r²SCAN in VASP, lined up by the atoms' potentials in each slab's middle, and followed to the interface along any field there.", "check_against_measurements": {"summary": "The valence offsets were compared with published measurements on 103 pairs, whatever face was measured, and the conduction offsets on 40, many of them derived from measured gaps. They were 0.91 and 0.93 eV off (root mean square). Half of the valence offsets were within 0.38 eV, but 19 missed by over 1 eV, and the worst by 3.9 eV. Sorted afterwards, those with a face that is said to be made neutral by a partly filled plane, or with a warning of a field, did no better than predicting no change, and those with a gap of over 6 eV were about 1.2 eV off. The work and the dipole are unchecked. About a fifth of the library was added after this comparison: most of its magnets, ordered alloys and semimetals, every crystal of over 24 atoms, and those with Pr, Nd or a noble gas.", "properties": {"valence offset": {"bar": "missed, with a mean error in a change of 0.92 eV, against a bar of 0.35 and 1.76 for predicting no change", "least_change_taken_as_resolved": "0.95 eV"}, "conduction offset": {"bar": "missed, with a mean error in a change of 0.70 eV, against a bar of 0.35 and 1.42 for predicting no change", "least_change_taken_as_resolved": "0.95 eV"}}}, "known_limit": "Our DFT code often warns that a k-mesh, which is shifted off Γ, lacks the crystal's symmetry. For 107 bulk crystals with that warning, the HSE06 gaps were within 0.1 eV of VASP's. Its effect on the slabs is untested.", "warnings": ["Nothing tests how far the two crystals would react in time, or whether this interface could be grown. Other faces, endings or oxygen contents can give very different values."], "caution": "Some of these results are doubtful; see the notes after them.", "substrate": {"formula": "AgScSe2", "space_group": "P-3m1", "lattice_lengths_A": [3.885, 3.885, 6.591], "face": "(0001)", "cells_in_the_ending": 2, "outer_planes_before_relaxing": "Ag, Se₂ at 1.8 Å", "on_the_relaxed_bare_face": "each element's outermost atom lies at a depth of 0.0 Å for Ag, 1.0 Å for Se and 2.5 Å for Sc", "hse06_gap_eV": 1.35, "r2scan_rvv10_gap_without_spin_orbit_coupling_eV": 0.91, "spin_orbit_coupling_included": true, "bare_ionisation_energy_eV": 4.47, "bare_electron_affinity_eV": 3.12}, "film": {"formula": "AlAs", "space_group": "F-43m", "lattice_lengths_A": [5.667, 5.667, 5.667], "face": "(111)A", "cells_in_the_ending": 4, "outer_planes_before_relaxing": "Al₃, As₄ at 0.8 Å", "on_the_relaxed_bare_face": "each element's outermost atom lies at a depth of 0.0 Å for Al and 0.0 Å for As", "note": "The lattice lengths are the unstrained crystal's, and the bare levels the strained film's.", "hse06_gap_eV": 1.98, "r2scan_rvv10_gap_without_spin_orbit_coupling_eV": 1.76, "spin_orbit_coupling_included": true, "bare_ionisation_energy_eV": 4.75, "bare_electron_affinity_eV": 2.77}, "fit": "4 cells of AlAs(111)A on 4 of AgScSe₂(0001), with [1-10] along [11-20], in 52.3 Å² and 120 atoms; the film is strained by −3.0% and −3.0% in the plane and +1.6% along its normal", "values": {"valence_offset_eV": 0.29, "conduction_offset_eV": 0.92, "work_of_separation_J_per_m2": 1.24, "shortest_distance_across_A": 2.41, "interface_dipole_eV": 0.57, "alignment": "staggered (type II), with the lower conduction edge in AgScSe₂ and the higher valence edge in AlAs"}, "standard_errors": {}, "definitions": {"valence_offset_eV": "The film's valence edge less the substrate's.", "conduction_offset_eV": "The film's conduction edge less the substrate's.", "work_of_separation_J_per_m2": "The energy to part the interface into two relaxed slabs, with the film still strained.", "shortest_distance_across_A": "The shortest distance between an atom of the substrate and one of the film.", "interface_dipole_eV": "How far joining raises the film's levels against the substrate's, from where a common vacuum level puts them."}, "search": ["the learned potential PET-MAD, with D3's dispersion, relaxed 32 placings of 2 pairs of endings, and has a work of separation of 1.39 J/m² for this one", "AgScSe₂(0001) is made neutral by a partly filled outer plane, and ends, before relaxing and in 2 cells of its face, in Ag, Se₂ at 1.8 Å", "AlAs(111)A is made neutral by a partly filled outer plane, and ends, before relaxing and in 4 cells of its face, in Al₃, As₄ at 0.8 Å"], "other_endings": ["in the same DFT with AlAs ending in As, Al₄ at 2.5 Å, which ranks 0.67 J/m² behind: valence offset −1.18 eV, conduction offset −0.55 eV, dipole +0.23 eV and work of separation 0.71 J/m², with a bare ionisation energy of 5.88 eV for AlAs and As–Ag nearest across (its joined cell's furthest atom, of As, moved 2.07 Å; less sure, for a field in a slab, next to no gap in the joined cell, states deep in a bare slab's gap, a rearranged joined cell and a rearranged bare slab)"], "bonding": "shortest distance across 2.41 Å (As–Ag, the film's atom first); contacts within 1.17 times their covalent radii and 0.7 Å of both atoms' shortest: As–Ag 5.7 per nm² at 2.41–2.50 Å, Al–Se 5.7 per nm² at 2.47–2.58 Å, Al–Ag 3.8 per nm² at 2.80–2.81 Å", "structure": {"cell_A": [[-7.77, 0.0, 0.0], [3.885, -6.729, 0.0], [0.0, 0.0, 64.0]], "symbols": "Ag Se Se Sc Sc Se Se Ag Ag Se Se Sc Sc Se Se Ag Ag Se Se Sc Sc Se Se Ag Ag Se Se Sc Sc Se Se Ag Ag Se Se Sc Sc Se Se Ag Ag Se Se Sc Sc Se Se Ag Ag Se Se Sc Sc Se Se Ag Ag Se Se Sc Sc Se Se Ag Al As As As As Al Al Al Al As As As As Al Al Al Al As As As As Al Al Al Al As As As As Al Al Al Al As As As As Al Al Al Al As As As As Al Al Al Al As As As As Al Al Al", "substrate_atoms": 64, "positions_from_the_learned_potential_A": [[1.92, -3.37, 7.75], [-1.98, -1.13, 9.08], [-3.85, -4.46, 9.08], [1.91, -3.38, 10.68], [-1.9, -3.33, 10.58], [0.0, -2.24, 12.19], [-1.94, -5.6, 12.11], [1.94, -3.36, 13.91], [-1.94, -3.36, 13.91], [-1.94, -1.12, 15.67], [-3.89, -4.49, 15.67], [1.94, -3.36, 17.21], [-1.94, -3.36, 17.21], [-0.0, -2.24, 18.75], [-1.94, -5.61, 18.75], [1.94, -3.36, 20.5], [-1.94, -3.36, 20.5], [-1.94, -1.12, 22.26], [-3.89, -4.49, 22.26], [1.94, -3.36, 23.8], [-1.94, -3.36, 23.8], [-0.0, -2.24, 25.34], [-1.94, -5.61, 25.34], [1.94, -3.36, 27.1], [-1.94, -3.36, 27.1], [-1.96, -1.09, 28.87], [-3.94, -4.48, 28.87], [1.92, -3.37, 30.46], [-1.96, -3.36, 30.25], [-0.13, -2.31, 31.98], [-1.96, -5.48, 31.74], [-1.99, -5.51, 34.38], [-0.02, -0.0, 7.75], [-0.03, -4.5, 9.08], [-5.79, -1.09, 9.08], [-0.04, -0.02, 10.68], [0.04, -6.7, 10.58], [1.94, -5.61, 12.19], [-3.88, -2.24, 12.11], [0.0, 0.0, 13.91], [-0.0, -6.73, 13.91], [-0.0, -4.49, 15.67], [-5.83, -1.12, 15.67], [0.0, 0.0, 17.21], [-0.0, -6.73, 17.21], [1.94, -5.61, 18.75], [-3.89, -2.24, 18.75], [0.0, 0.0, 20.5], [-0.0, -6.73, 20.5], [-0.0, -4.49, 22.26], [-5.83, -1.12, 22.26], [0.0, 0.0, 23.8], [-0.0, -6.73, 23.8], [1.94, -5.61, 25.34], [-3.89, -2.24, 25.34], [0.0, 0.0, 27.1], [-0.0, -6.73, 27.1], [0.02, -4.48, 28.87], [-5.85, -1.15, 28.94], [-3.89, -6.7, 30.41], [-0.03, -6.71, 30.4], [1.92, -5.63, 31.96], [-3.8, -2.32, 31.98], [-5.84, -1.06, 33.06], [-2.0, -1.16, 56.25], [1.89, -3.41, 55.47], [-2.0, -3.31, 55.21], [-0.14, -0.09, 55.2], [-3.86, -0.09, 55.21], [-2.0, -5.64, 54.62], [1.89, -5.48, 54.28], [-4.09, -2.37, 54.28], [0.09, -2.37, 54.28], [-0.05, -2.29, 51.86], [-3.94, -2.29, 51.86], [1.89, -5.65, 51.86], [-2.0, -5.65, 52.06], [-3.94, -4.53, 51.04], [-0.06, -4.53, 51.04], [-5.88, -1.17, 51.04], [-2.0, -1.17, 51.04], [-2.0, -1.17, 48.6], [-5.88, -1.17, 48.6], [-0.06, -4.53, 48.6], [-3.94, -4.53, 48.6], [1.89, -3.41, 47.72], [-2.0, -3.41, 47.72], [-0.06, -0.04, 47.72], [-3.94, -0.04, 47.72], [-3.94, -0.04, 45.27], [-0.06, -0.04, 45.27], [-2.0, -3.41, 45.27], [1.89, -3.41, 45.27], [-0.06, -2.29, 44.4], [-3.94, -2.29, 44.4], [1.89, -5.65, 44.4], [-2.0, -5.65, 44.4], [-2.0, -5.65, 41.95], [1.89, -5.65, 41.95], [-3.94, -2.29, 41.95], [-0.06, -2.29, 41.95], [-2.0, -1.17, 41.07], [-5.88, -1.17, 41.07], [-0.06, -4.53, 41.07], [-3.94, -4.53, 41.07], [-3.94, -4.54, 38.62], [-0.04, -4.54, 38.63], [-5.88, -1.17, 38.61], [-2.0, -1.13, 38.66], [-3.94, -0.06, 37.73], [-0.06, -0.05, 37.73], [-1.99, -3.38, 37.85], [1.89, -3.42, 37.74], [1.9, -3.43, 35.26], [-1.97, -3.34, 35.45], [-0.07, -0.03, 35.28], [-3.92, -0.06, 35.28], [1.89, -5.69, 34.43], [-3.85, -2.31, 34.53], [-0.11, -2.28, 34.53]], "relaxed_positions_A": [[1.92, -3.37, 7.75], [-1.98, -1.13, 9.08], [-3.85, -4.46, 9.08], [1.91, -3.38, 10.68], [-1.9, -3.33, 10.58], [0.0, -2.24, 12.19], [-1.94, -5.6, 12.11], [1.94, -3.36, 13.91], [-1.94, -3.36, 13.91], [-1.94, -1.12, 15.67], [-3.89, -4.49, 15.67], [1.94, -3.36, 17.21], [-1.94, -3.36, 17.21], [0.0, -2.24, 18.75], [-1.94, -5.61, 18.75], [1.94, -3.36, 20.5], [-1.94, -3.36, 20.5], [-1.94, -1.12, 22.26], [-3.89, -4.49, 22.26], [1.94, -3.36, 23.8], [-1.94, -3.36, 23.8], [0.0, -2.24, 25.34], [-1.94, -5.61, 25.34], [1.94, -3.36, 27.1], [-1.94, -3.36, 27.1], [-1.96, -1.08, 28.84], [-3.95, -4.49, 28.84], [1.92, -3.37, 30.46], [-1.96, -3.36, 30.24], [-0.13, -2.31, 31.97], [-1.96, -5.48, 31.74], [-1.99, -5.52, 34.38], [-0.02, -0.0, 7.75], [-0.03, -4.5, 9.08], [-5.79, -1.09, 9.08], [-0.04, -0.02, 10.68], [0.04, -6.7, 10.58], [1.94, -5.61, 12.19], [-3.88, -2.24, 12.11], [0.0, 0.0, 13.91], [0.0, -6.73, 13.91], [0.0, -4.49, 15.67], [-5.83, -1.12, 15.67], [0.0, 0.0, 17.21], [0.0, -6.73, 17.21], [1.94, -5.61, 18.75], [-3.89, -2.24, 18.75], [0.0, 0.0, 20.5], [0.0, -6.73, 20.5], [0.0, -4.49, 22.26], [-5.83, -1.12, 22.26], [0.0, 0.0, 23.8], [0.0, -6.73, 23.8], [1.94, -5.61, 25.34], [-3.89, -2.24, 25.34], [0.0, 0.0, 27.1], [0.0, -6.73, 27.1], [0.03, -4.49, 28.84], [-5.85, -1.16, 28.92], [-3.89, -6.72, 30.41], [-0.03, -6.72, 30.41], [1.92, -5.63, 31.96], [-3.79, -2.32, 31.96], [-5.84, -1.07, 33.04], [-1.99, -1.15, 56.26], [1.9, -3.4, 55.48], [-1.99, -3.3, 55.22], [-0.13, -0.08, 55.22], [-3.85, -0.08, 55.22], [-1.99, -5.64, 54.64], [1.9, -5.47, 54.29], [-4.08, -2.37, 54.29], [0.1, -2.36, 54.29], [-0.04, -2.28, 51.87], [-3.93, -2.28, 51.87], [1.9, -5.64, 51.87], [-1.99, -5.64, 52.07], [-3.93, -4.52, 51.06], [-0.05, -4.52, 51.06], [-5.87, -1.16, 51.06], [-1.99, -1.16, 51.06], [-1.99, -1.16, 48.61], [-5.87, -1.16, 48.61], [-0.05, -4.52, 48.61], [-3.93, -4.52, 48.61], [1.9, -3.4, 47.73], [-1.99, -3.4, 47.73], [-0.05, -0.04, 47.73], [-3.93, -0.04, 47.73], [-3.93, -0.04, 45.28], [-0.05, -0.04, 45.28], [-1.99, -3.4, 45.28], [1.9, -3.4, 45.28], [-0.05, -2.28, 44.41], [-3.93, -2.28, 44.41], [1.9, -5.64, 44.41], [-1.99, -5.64, 44.41], [-1.99, -5.64, 41.96], [1.9, -5.64, 41.96], [-3.93, -2.28, 41.96], [-0.05, -2.28, 41.96], [-1.99, -1.16, 41.08], [-5.87, -1.16, 41.08], [-0.05, -4.52, 41.08], [-3.93, -4.52, 41.08], [-3.94, -4.54, 38.63], [-0.04, -4.54, 38.63], [-5.88, -1.16, 38.62], [-1.99, -1.13, 38.66], [-3.93, -0.05, 37.72], [-0.05, -0.05, 37.73], [-1.99, -3.38, 37.85], [1.9, -3.41, 37.75], [1.91, -3.42, 35.26], [-1.97, -3.36, 35.45], [-0.07, -0.04, 35.29], [-3.91, -0.05, 35.28], [1.89, -5.68, 34.44], [-3.83, -2.3, 34.54], [-0.11, -2.29, 34.54]], "largest_force_eV_per_A": 0.025}, "notes_on_the_results": {"warnings": ["AgScSe₂'s bare levels, and so the dipole, are those of its partly filled plane, and may be far from a real surface's. So may the line-up, where the crystals hardly bond.", "Alone, the slab of AlAs has states deep in its gap, as a face that isn't fully reconstructed does. Its bare levels, the dipole and the work may therefore be far from a real surface's, and so may the line-up where the crystals hardly bond.", "The joined cell has next to no gap in r²SCAN, so the offsets depend on how the states there are filled.", "The joined cell has rearranged, moving an atom of Ag in AgScSe₂ by 2.3 Å, and another search could end elsewhere.", "The crystals have begun to react or mix, and the values include that. These atoms have lost at least half of their shortest bonds to their own crystal, and are bonded to the other: 1 Ag of AgScSe₂ (from Se to As).", "Alone, the slab of AgScSe₂ has rearranged, moving an atom of Ag by 2.4 Å, much as in the joined cell. Its bare levels are that slab's, and the work is measured against it."]}, "run_times": ["structure search with the learned potential PET-MAD and D3 (120 atoms): 298 s on 16 vCPUs (AMD EPYC).", "r²SCAN+rVV10 potentials and edges of a bulk crystal in our DFT code, 2 runs (2 to 4 atoms): 3 to 4 s each on 16 vCPUs (AMD EPYC).", "HSE06 band edges of a bulk crystal in our DFT code, 2 runs (2 to 4 atoms): 6 to 14 s each on 16 vCPUs (AMD EPYC).", "r²SCAN+rVV10 relaxation of a slab in our DFT code, 5 runs (56 to 120 atoms): 38 to 1,107 s each on 16 vCPUs (AMD EPYC, Intel Xeon).", "r²SCAN+rVV10 single point of a slab in our DFT code, 5 runs (56 to 120 atoms): 52 to 283 s each on 16 vCPUs (Intel Xeon)."]}